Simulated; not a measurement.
{"material": "Pm-3m LaZn(110) on R3m GeTe(11-20)", "family": "metals on semiconductors and insulators", "design": {"substrate": "GeTe", "film": "LaZn", "fit": 1}, "method": "One abrupt interface between two stoichiometric slabs in vacuum, at 0 K, with the film strained to the substrate. Indices are on the axes of each space group's standard setting. Each crystal was relaxed beforehand in r²SCAN+rVV10 in VASP. The learned potential PET-MAD ranked its faces and endings, and with D3 chose the arrangement, and but for magnetic metals and some other magnets set the film's thinning and inner displacements and each slab's far face, which DFT holds as they are. r²SCAN+rVV10 in our DFT code (PAW, 480 eV, dipole correction) relaxed up to 6 Å on each side of the interface, and the same atoms of each slab alone, for up to three pairs of endings. The values are those of the pair with the highest work of separation less the cost of its two cuts, which is the potential's less what the bare slabs gain in DFT. Band edges are those of the unstrained bulk crystals in HSE06, plus any spin–orbit shift, lined up by the atoms' potentials in each slab's middle, and followed to the interface along any field there. The spin–orbit shifts of GeTe are HSE06's own, on that build. They're how far the whole zone's edges move, against the mean potential, when the coupling is turned on.", "check_against_measurements": {"summary": "The barriers were compared with published measurements on 249 pairs, whatever face was measured and with a pair's two barriers related by its measured gap, and were 0.45 eV off for electrons and 0.53 for holes (root mean square), with the largest misses on wide gaps. Their differences between two substrates under one metal beat predicting none, though for electrons only narrowly without the gaps of over 5 eV, but those between two metals on one substrate didn't: they were 0.44 eV off against 0.38, though 70% of those measured at 0.2 eV or more had the right sign. The works were compared with those of 62 pairs, mostly from liquid drops on ceramics or glass and then raised by 28% (the median by which the solid metals' calculated surface energies exceed their liquids' measured surface tensions), and were 0.76 J/m² too high on average, most of all on nitrides, SiC and diamond, and their differences were worse than predicting none (1.04 against 0.54 J/m²). The dipole is unchecked. Where two metals' barriers were calculated to differ by 0.65 eV or more, the measured difference was typically a third of that, so a ranking of metals is the calculation's, and may not hold in real contacts. The 25 electron barriers that were calculated at 0.6 eV or less, with 1.5 eV or more for holes, were 0.5 eV too low on average. About a fifth of the library was added after this comparison: most of its magnets, ordered alloys and semimetals, every crystal of over 24 atoms, and those with Pr, Nd or a noble gas. Eleven electron barriers with those metals, seven of them Cr's, were then 0.77 eV off, or 0.43 without Cr on BN, which was 2.2 eV too low. Three more were stopped unfinished.", "properties": {"electron barrier": {"bar": "missed, with an error in a change of substrate of 0.63 eV, against a bar of 0.40 and 1.31 for predicting no change", "least_change_taken_as_resolved": "0.65 eV"}, "hole barrier": {"bar": "missed, with an error in a change of substrate of 0.80 eV, against a bar of 0.40 and 1.71 for predicting no change", "least_change_taken_as_resolved": "0.8 eV"}}, "failed": {"a barrier's change between two metals on one substrate": "an error of 0.44 eV, against a bar of 0.40 and 0.38 for predicting no change", "work of separation": "an error in a change of 1.04 J/m², against a bar of 0.45 and 0.54 for predicting no change"}}, "known_limit": "Against measurements of liquid metals on crystals with a gap, this method's works of separation did worse than predicting no change. They are those of ideal, clean faces, and can be many times the measured ones, above all on diamond, SiC and nitrides. Our DFT code often warns that a k-mesh, which is shifted off Γ, lacks the crystal's symmetry. For 107 bulk crystals with that warning, the HSE06 gaps were within 0.1 eV of VASP's. Its effect on the slabs is untested.", "warnings": ["Nothing tests how far the two crystals would react in time, or whether this interface could be grown. Other faces, endings or oxygen contents can give very different values."], "caution": "Some of these results are doubtful; see the notes after them.", "substrate": {"formula": "GeTe", "space_group": "R3m", "lattice_lengths_A": [4.177, 4.177, 10.751], "face": "(11-20)", "cells_in_the_ending": 1, "outer_planes_before_relaxing": "GeTe, GeTe at 2.1 Å", "on_the_relaxed_bare_face": "each element's outermost atom lies at a depth of 0.0 Å for Te and 0.2 Å for Ge", "hse06_gap_eV": 0.6, "r2scan_rvv10_gap_without_spin_orbit_coupling_eV": 0.55, "spin_orbit_coupling_included": true, "bare_ionisation_energy_eV": 4.65, "bare_electron_affinity_eV": 4.05}, "film": {"formula": "LaZn", "space_group": "Pm-3m", "lattice_lengths_A": [3.736, 3.736, 3.736], "face": "(110)", "cells_in_the_ending": 1, "outer_planes_before_relaxing": "LaZn, LaZn at 2.6 Å", "on_the_relaxed_bare_face": "each element's outermost atom lies at a depth of 0.0 Å for La and 0.3 Å for Zn", "note": "The lattice lengths are the unstrained crystal's, and the bare levels the strained film's.", "bare_work_function_eV": 3.24}, "fit": "4 cells of LaZn(110) on 3 of GeTe(11-20), with [001] along [1-102], in 77.8 Å² and 106 atoms; the film is strained by +1.7% and −3.2% in the plane and +0.5% along its normal", "values": {"electron_barrier_eV": 0.34, "hole_barrier_eV": 0.26, "work_of_separation_J_per_m2": 2.81, "shortest_distance_across_A": 2.47, "interface_dipole_eV": -1.15}, "standard_errors": {}, "definitions": {"electron_barrier_eV": "The substrate's conduction edge less the Fermi level.", "hole_barrier_eV": "The Fermi level less the substrate's valence edge.", "work_of_separation_J_per_m2": "The energy to part the interface into two relaxed slabs, with the film still strained.", "shortest_distance_across_A": "The shortest distance between an atom of the substrate and one of the film.", "interface_dipole_eV": "How far joining raises the film's levels against the substrate's, from where a common vacuum level puts them."}, "search": ["the learned potential PET-MAD, with D3's dispersion, relaxed 32 placings, and has a work of separation of 1.95 J/m² for this one", "GeTe ends, before relaxing and in one cell of its face, in GeTe, GeTe at 2.1 Å", "LaZn ends, before relaxing and in one cell of its face, in LaZn, LaZn at 2.6 Å"], "other_endings": [], "bonding": "shortest distance across 2.47 Å (Zn–Ge, the film's atom first); contacts within 1.17 times their covalent radii and 0.7 Å of both atoms' shortest: Zn–Ge 9.0 per nm² at 2.47–2.74 Å, Zn–Te 2.6 per nm² at 2.67–2.70 Å, La–Ge 12.9 per nm² at 2.94–3.38 Å, La–Te 14.1 per nm² at 3.09–3.54 Å", "structure": {"cell_A": [[4.6, 6.002, 0.0], [-8.358, 6.002, 0.0], [0.0, 0.0, 48.0]], "symbols": "Ge Te Ge Te Ge Te Ge Te Ge Te Ge Te Ge Te Ge Te Ge Te Ge Te Ge Te Ge Te Ge Te Ge Te Ge Te Ge Te Ge Te Ge Te Ge Te Ge Te Ge Te Ge Te Ge Te Ge Te Ge Te Ge Te Ge Te Ge Te Ge Te Ge Te Ge Te Ge Te Ge Te La Zn La Zn La Zn La Zn La Zn La Zn La Zn La Zn La Zn La Zn La Zn La Zn La Zn La Zn La Zn La Zn La Zn La Zn La Zn La Zn", "substrate_atoms": 66, "positions_from_the_learned_potential_A": [[-4.34, 6.07, 7.13], [0.07, 8.76, 6.86], [-1.96, 8.94, 8.74], [-6.56, 5.78, 8.93], [-4.13, 6.08, 11.2], [0.1, 8.8, 11.12], [-1.76, 8.99, 13.19], [-6.51, 5.79, 13.19], [-4.06, 5.99, 15.28], [0.11, 8.8, 15.28], [-1.76, 8.99, 17.36], [-6.51, 5.79, 17.36], [-4.06, 5.99, 19.45], [0.11, 8.8, 19.45], [-1.76, 8.99, 21.54], [-6.51, 5.79, 21.54], [-4.08, 5.97, 23.67], [0.17, 8.76, 23.69], [-1.92, 8.96, 25.52], [-6.6, 5.73, 25.82], [-6.28, 5.95, 29.88], [0.03, 9.16, 27.58], [4.3, 6.07, 7.13], [-4.25, 8.76, 6.86], [2.08, 2.94, 8.74], [2.08, 5.78, 8.93], [-0.09, 0.08, 11.2], [-4.22, 8.8, 11.12], [2.28, 2.99, 13.19], [2.13, 5.79, 13.19], [4.58, 5.99, 15.28], [-4.21, 8.8, 15.28], [2.28, 2.99, 17.36], [2.13, 5.79, 17.36], [4.58, 5.99, 19.45], [-4.21, 8.8, 19.45], [2.28, 2.99, 21.54], [2.13, 5.79, 21.54], [4.41, 5.95, 23.79], [-4.26, 8.79, 23.69], [2.16, 3.01, 25.68], [2.18, 5.75, 25.8], [-3.42, 11.56, 28.16], [-4.08, 8.75, 27.98], [-0.02, 6.07, 7.13], [-0.21, 2.76, 6.86], [-2.24, 2.94, 8.74], [-2.24, 5.78, 8.93], [0.19, 6.08, 11.2], [-0.18, 2.79, 11.12], [-2.04, 2.99, 13.19], [-2.19, 5.79, 13.19], [0.26, 5.99, 15.28], [-0.17, 2.79, 15.28], [-2.04, 2.99, 17.36], [-2.19, 5.79, 17.36], [0.26, 5.99, 19.45], [-0.17, 2.79, 19.45], [-2.04, 2.99, 21.54], [-2.19, 5.79, 21.54], [0.21, 5.91, 23.81], [-0.13, 2.78, 23.69], [-2.15, 3.11, 25.7], [-2.15, 5.86, 25.7], [1.27, 7.17, 28.81], [-0.91, 3.74, 28.51], [-2.2, 7.47, 41.14], [1.05, 7.47, 40.89], [-0.12, 5.97, 38.38], [-1.06, 8.98, 38.65], [-2.21, 7.48, 35.84], [1.03, 7.48, 35.84], [0.11, 5.8, 33.55], [-1.32, 8.57, 32.62], [-1.72, 6.8, 28.93], [0.64, 7.11, 31.15], [1.98, 4.47, 41.14], [-3.13, 10.47, 40.89], [-4.3, 8.98, 38.38], [3.12, 5.98, 38.65], [1.97, 4.48, 35.84], [-3.15, 10.48, 35.84], [-4.51, 9.19, 33.34], [3.2, 6.24, 33.25], [2.02, 4.43, 29.43], [-2.97, 9.89, 30.8], [-4.5, 4.47, 41.14], [-1.25, 4.47, 40.89], [-2.43, 2.97, 38.38], [-3.36, 5.98, 38.65], [-4.51, 4.48, 35.84], [-1.27, 4.48, 35.84], [-2.78, 3.24, 33.38], [-2.91, 6.43, 32.54], [-3.93, 4.05, 30.47], [-0.81, 4.57, 31.18], [-0.32, 1.47, 41.14], [-5.43, 7.47, 40.89], [-6.6, 5.97, 38.38], [0.82, 2.98, 38.65], [-0.33, 1.48, 35.84], [-5.45, 7.48, 35.84], [-6.29, 5.89, 32.98], [0.51, 2.8, 33.06], [-0.62, 1.33, 30.54], [-4.55, 7.62, 30.7]], "relaxed_positions_A": [[-4.34, 6.07, 7.13], [0.07, 8.76, 6.86], [-1.96, 8.94, 8.74], [-6.56, 5.78, 8.93], [-4.13, 6.08, 11.2], [0.1, 8.8, 11.12], [-1.76, 8.99, 13.19], [-6.51, 5.79, 13.19], [-4.06, 5.99, 15.28], [0.11, 8.8, 15.28], [-1.76, 8.99, 17.36], [-6.51, 5.79, 17.36], [-4.06, 5.99, 19.45], [0.11, 8.8, 19.45], [-1.76, 8.99, 21.54], [-6.51, 5.79, 21.54], [-3.86, 5.99, 23.7], [0.28, 8.81, 23.64], [-1.72, 9.23, 25.58], [-6.89, 5.96, 25.81], [-6.12, 7.2, 31.05], [0.24, 9.63, 27.35], [4.3, 6.07, 7.13], [-4.25, 8.76, 6.86], [2.08, 2.94, 8.74], [2.08, 5.78, 8.93], [-0.09, 0.08, 11.2], [-4.22, 8.8, 11.12], [2.28, 2.99, 13.19], [2.13, 5.79, 13.19], [4.58, 5.99, 15.28], [-4.21, 8.8, 15.28], [2.28, 2.99, 17.36], [2.13, 5.79, 17.36], [4.58, 5.99, 19.45], [-4.21, 8.8, 19.45], [2.28, 2.99, 21.54], [2.13, 5.79, 21.54], [4.52, 6.12, 23.57], [-4.26, 8.76, 23.71], [2.56, 2.4, 25.94], [2.31, 6.19, 27.45], [-3.56, 10.56, 31.04], [-3.74, 7.63, 27.83], [-0.02, 6.07, 7.13], [-0.21, 2.76, 6.86], [-2.24, 2.94, 8.74], [-2.24, 5.78, 8.93], [0.19, 6.08, 11.2], [-0.18, 2.79, 11.12], [-2.04, 2.99, 13.19], [-2.19, 5.79, 13.19], [0.26, 5.99, 15.28], [-0.17, 2.79, 15.28], [-2.04, 2.99, 17.36], [-2.19, 5.79, 17.36], [0.26, 5.99, 19.45], [-0.17, 2.79, 19.45], [-2.04, 2.99, 21.54], [-2.19, 5.79, 21.54], [1.06, 6.17, 24.26], [-0.06, 2.84, 23.53], [-2.0, 3.15, 25.8], [-1.54, 5.86, 25.32], [0.59, 7.84, 31.3], [-0.82, 3.7, 28.45], [-1.93, 7.28, 41.49], [1.32, 7.28, 41.24], [0.15, 5.78, 38.72], [-0.79, 8.79, 38.99], [-1.94, 7.29, 36.19], [1.3, 7.29, 36.19], [0.61, 5.5, 33.39], [-0.77, 8.31, 33.59], [-0.62, 6.88, 28.58], [-1.82, 6.57, 31.62], [2.25, 4.28, 41.49], [-2.86, 10.28, 41.24], [-4.03, 8.79, 38.72], [3.39, 5.79, 38.99], [2.24, 4.29, 36.19], [-2.88, 10.29, 36.19], [-4.36, 8.66, 33.3], [3.76, 5.93, 33.29], [2.37, 3.53, 29.12], [-1.6, 9.1, 31.39], [-4.23, 4.28, 41.49], [-0.98, 4.28, 41.24], [-2.15, 2.78, 38.72], [-3.09, 5.79, 38.99], [-4.24, 4.29, 36.19], [-1.0, 4.29, 36.19], [-2.27, 2.91, 33.57], [-2.87, 5.86, 33.74], [-4.09, 4.95, 30.13], [-0.85, 4.25, 31.09], [-0.05, 1.28, 41.49], [-5.16, 7.28, 41.24], [-6.33, 5.78, 38.72], [1.09, 2.79, 38.99], [-0.06, 1.29, 36.19], [-5.18, 7.29, 36.19], [-6.16, 5.45, 33.49], [0.72, 2.3, 32.81], [-1.0, 1.13, 30.27], [-3.67, 8.0, 30.48]], "largest_force_eV_per_A": 0.035}, "notes_on_the_results": {"warnings": ["The joined cell has rearranged, moving an atom of Ge in GeTe by 4.0 Å and an atom of Zn in LaZn by 3.3 Å, and another search could end elsewhere.", "The crystals have begun to react or mix, and the values include that. These atoms have lost at least half of their shortest bonds to their own crystal, and are bonded to the other: 3 Ge of GeTe (from Te to Zn), 2 Te of GeTe (from Ge to La), 1 Te of GeTe (from Ge to Zn) and 2 La of LaZn (from Zn to Ge).", "In the joined cell, through much of the slab of LaZn, some distances between neighbours have changed by about 0.8 Å beyond any strain, so it may no longer have the structure that is named.", "The comparison with measurements had no search of the whole zone, and took every spin–orbit shift from r²SCAN, so it doesn't test how the edges of GeTe are found here."]}, "run_times": ["structure search with the learned potential PET-MAD and D3 (106 atoms): 221 s on 16 vCPUs (Intel Xeon).", "r²SCAN+rVV10 potentials and edges of a bulk crystal in our DFT code (2 atoms): 11 s on 16 vCPUs (AMD EPYC).", "HSE06 band edges of a bulk crystal in our DFT code (2 atoms): 11 s on 16 vCPUs (AMD EPYC).", "r²SCAN+rVV10 relaxation of a slab in our DFT code, 3 runs (66 to 106 atoms): 58 to 1,156 s each on 16 vCPUs (AMD EPYC).", "r²SCAN+rVV10 single point of a slab in our DFT code, 3 runs (40 to 106 atoms): 36 to 248 s each on 16 vCPUs (AMD EPYC).", "r²SCAN+rVV10 relaxation of a slab in our DFT code (40 atoms): 218 s on 16 vCPUs (AMD EPYC).", "HSE06 band edges of GeTe, at listed points and over the zone, in our DFT code (2 atoms): 11 s on 16 vCPUs (AMD EPYC).", "HSE06 band edges of GeTe over the zone, without and with spin–orbit coupling, each started from r²SCAN, in our DFT code (2 atoms): 110 s on 16 vCPUs (Intel Xeon)."]}